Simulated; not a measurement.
{"material": "Pm-3m KMgF₃(100) on P4mm BaTiO₃(100)", "family": "junctions of semiconductors and insulators", "design": {"substrate": "BaTiO3", "film": "KMgF3", "fit": 1}, "method": "One abrupt interface between two stoichiometric slabs in vacuum, at 0 K, with the film strained to the substrate. Indices are on the axes of each space group's standard setting. Each crystal was relaxed beforehand in r²SCAN+rVV10 in VASP. The learned potential PET-MAD ranked its faces and endings, and with D3 chose the arrangement, and but for magnetic metals and some other magnets set the film's thinning and inner displacements and each slab's far face, which DFT holds as they are. r²SCAN+rVV10 in our DFT code (PAW, 480 eV, dipole correction) relaxed up to 6 Å on each side of the interface, and the same atoms of each slab alone, for up to three pairs of endings. The values are those of the pair with the highest work of separation less the cost of its two cuts, which is the potential's less what the bare slabs gain in DFT. Band edges are those of the unstrained bulk crystals in HSE06, plus any spin–orbit shift from r²SCAN in VASP, lined up by the atoms' potentials in each slab's middle, and followed to the interface along any field there.", "check_against_measurements": {"summary": "The valence offsets were compared with published measurements on 103 pairs, whatever face was measured, and the conduction offsets on 40, many of them derived from measured gaps. They were 0.91 and 0.93 eV off (root mean square). Half of the valence offsets were within 0.38 eV, but 19 missed by over 1 eV, and the worst by 3.9 eV. Sorted afterwards, those with a face that is said to be made neutral by a partly filled plane, or with a warning of a field, did no better than predicting no change, and those with a gap of over 6 eV were about 1.2 eV off. The work and the dipole are unchecked. About a fifth of the library was added after this comparison: most of its magnets, ordered alloys and semimetals, every crystal of over 24 atoms, and those with Pr, Nd or a noble gas.", "properties": {"valence offset": {"bar": "missed, with a mean error in a change of 0.92 eV, against a bar of 0.35 and 1.76 for predicting no change", "least_change_taken_as_resolved": "0.95 eV"}, "conduction offset": {"bar": "missed, with a mean error in a change of 0.70 eV, against a bar of 0.35 and 1.42 for predicting no change", "least_change_taken_as_resolved": "0.95 eV"}}}, "warnings": ["Nothing tests how far the two crystals would react in time, or whether this interface could be grown. Other faces, endings or oxygen contents can give very different values."], "substrate": {"formula": "BaTiO3", "space_group": "P4mm", "lattice_lengths_A": [3.976, 3.976, 4.038], "face": "(100)", "cells_in_the_ending": 1, "outer_planes_before_relaxing": "BaO, TiO₂ at 2.0 Å", "on_the_relaxed_bare_face": "each element's outermost atom lies at a depth of 0.0 Å for O, 0.0 Å for Ba and 1.9 Å for Ti", "hse06_gap_eV": 3.28, "r2scan_rvv10_gap_without_spin_orbit_coupling_eV": 2.21, "spin_orbit_coupling_included": true, "bare_ionisation_energy_eV": 3.83, "bare_electron_affinity_eV": 0.54}, "film": {"formula": "KMgF3", "space_group": "Pm-3m", "lattice_lengths_A": [3.95, 3.95, 3.95], "face": "(100)", "cells_in_the_ending": 1, "outer_planes_before_relaxing": "MgF₂, KF at 2.0 Å", "on_the_relaxed_bare_face": "each element's outermost atom lies at a depth of 0.0 Å for F, 0.1 Å for Mg and 2.0 Å for K", "note": "The lattice lengths are the unstrained crystal's, and the bare levels the strained film's.", "hse06_gap_eV": 9.8, "r2scan_rvv10_gap_without_spin_orbit_coupling_eV": 8.41, "spin_orbit_coupling_included": false, "bare_ionisation_energy_eV": 9.39, "bare_electron_affinity_eV": -0.41}, "fit": "1 cell of KMgF₃(100) on 1 of BaTiO₃(100), with [001] along [010], in 16.1 Å² and 50 atoms; the film is strained by +2.2% and +0.7% in the plane and −0.6% along its normal", "values": {"valence_offset_eV": -3.98, "conduction_offset_eV": 2.54, "work_of_separation_J_per_m2": 1.88, "shortest_distance_across_A": 2.02, "interface_dipole_eV": 1.58, "alignment": "straddling (type I), with the lower conduction edge in BaTiO₃ and the higher valence edge in BaTiO₃"}, "standard_errors": {}, "definitions": {"valence_offset_eV": "The film's valence edge less the substrate's.", "conduction_offset_eV": "The film's conduction edge less the substrate's.", "work_of_separation_J_per_m2": "The energy to part the interface into two relaxed slabs, with the film still strained.", "shortest_distance_across_A": "The shortest distance between an atom of the substrate and one of the film.", "interface_dipole_eV": "How far joining raises the film's levels against the substrate's, from where a common vacuum level puts them."}, "search": ["the learned potential PET-MAD, with D3's dispersion, relaxed 32 placings of 4 pairs of endings, and has a work of separation of 1.98 J/m² for this one", "BaTiO₃ ends, before relaxing and in one cell of its face, in BaO, TiO₂ at 2.0 Å", "KMgF₃ ends, before relaxing and in one cell of its face, in MgF₂, KF at 2.0 Å"], "other_endings": ["in the same DFT with BaTiO₃ ending in TiO₂, BaO at 2.0 Å and KMgF₃ ending in KF, MgF₂ at 2.0 Å, which ranks 0.18 J/m² behind: valence offset −2.90 eV, conduction offset +3.61 eV, dipole −2.17 eV and work of separation 1.71 J/m², with a bare ionisation energy of 7.45 eV for BaTiO₃, a bare ionisation energy of 8.18 eV for KMgF₃ and F–Ti nearest across (its joined cell's furthest atom, of Ti, moved 0.10 Å)", "in the same DFT with BaTiO₃ ending in TiO₂, BaO at 2.0 Å, which ranks 0.29 J/m² behind: valence offset −2.56 eV, conduction offset +3.95 eV, dipole −0.62 eV and work of separation 1.61 J/m², with a bare ionisation energy of 7.45 eV for BaTiO₃ and Mg–O nearest across (its joined cell's furthest atom, of F, moved 0.20 Å)"], "bonding": "shortest distance across 2.02 Å (Mg–O, the film's atom first); contacts within 1.17 times their covalent radii and 0.7 Å of both atoms' shortest: Mg–O 6.2 per nm² at 2.02 Å, F–Ba 24.9 per nm² at 2.90–2.94 Å", "structure": {"cell_A": [[3.976, 0.0, 0.0], [0.0, 4.038, 0.0], [0.0, 0.0, 51.2]], "symbols": "Ti O O Ba O Ti O O Ba O Ti O O Ba O Ti O O Ba O Ti O O Ba O K F Mg F F K F Mg F F K F Mg F F K F Mg F F K F Mg F F", "substrate_atoms": 25, "positions_from_the_learned_potential_A": [[1.91, 2.1, 6.92], [2.04, 3.89, 6.81], [0.1, 1.93, 6.79], [3.96, 0.01, 8.72], [2.01, 1.97, 8.8], [1.92, 2.1, 10.8], [2.01, 3.93, 10.79], [0.05, 1.96, 10.79], [0.0, 0.01, 12.77], [1.99, 1.97, 12.77], [1.99, 2.09, 14.76], [1.99, 3.95, 14.76], [0.0, 1.97, 14.76], [0.0, 0.01, 16.75], [1.99, 1.97, 16.75], [1.99, 2.09, 18.74], [1.99, 3.95, 18.74], [0.0, 1.97, 18.74], [3.97, 0.01, 20.71], [1.99, 1.97, 20.7], [1.95, 2.09, 22.73], [2.0, 3.96, 22.72], [0.02, 1.98, 22.71], [3.97, 0.0, 24.65], [2.0, 1.98, 24.65], [0.0, 4.02, 44.32], [1.99, 2.0, 44.41], [1.99, 2.0, 42.45], [1.99, 4.02, 42.43], [0.0, 2.0, 42.43], [0.0, 4.02, 40.46], [1.99, 2.0, 40.47], [1.99, 2.0, 38.5], [1.99, 4.02, 38.5], [0.01, 2.0, 38.5], [0.01, 4.02, 36.54], [1.99, 2.0, 36.54], [1.99, 2.0, 34.57], [1.99, 4.02, 34.57], [0.01, 2.0, 34.57], [0.01, 4.02, 32.61], [1.99, 2.0, 32.61], [1.99, 2.0, 30.65], [1.99, 4.02, 30.63], [0.0, 2.0, 30.63], [0.0, 4.01, 28.73], [1.99, 2.0, 28.66], [1.99, 2.0, 26.68], [1.99, 4.02, 26.73], [0.0, 2.0, 26.73]], "relaxed_positions_A": [[1.91, 2.1, 6.92], [2.04, 3.89, 6.81], [0.1, 1.93, 6.79], [3.96, 0.01, 8.72], [2.01, 1.97, 8.8], [1.92, 2.1, 10.8], [2.01, 3.93, 10.79], [0.05, 1.96, 10.79], [0.0, 0.01, 12.77], [1.99, 1.97, 12.77], [1.99, 2.09, 14.76], [1.99, 3.95, 14.76], [0.0, 1.97, 14.76], [0.0, 0.01, 16.75], [1.99, 1.97, 16.75], [1.99, 2.09, 18.74], [1.99, 3.95, 18.74], [0.0, 1.97, 18.74], [3.98, 0.01, 20.71], [1.98, 1.97, 20.72], [2.02, 2.08, 22.73], [1.98, 3.96, 22.72], [-0.02, 1.98, 22.72], [3.98, 0.0, 24.64], [1.98, 1.98, 24.66], [0.0, 4.02, 44.34], [1.99, 2.0, 44.43], [1.99, 2.0, 42.47], [1.99, 4.02, 42.45], [0.0, 2.0, 42.45], [-0.0, 4.01, 40.47], [1.99, 2.0, 40.49], [1.99, 2.0, 38.52], [1.99, 4.02, 38.52], [0.0, 2.0, 38.52], [0.0, 4.02, 36.55], [1.99, 2.0, 36.55], [1.99, 2.0, 34.59], [1.99, 4.02, 34.59], [0.0, 2.0, 34.59], [0.0, 4.02, 32.63], [1.99, 2.0, 32.63], [1.99, 2.0, 30.65], [1.99, 4.02, 30.66], [0.0, 2.0, 30.66], [0.0, 4.02, 28.72], [1.99, 2.0, 28.68], [1.99, 2.0, 26.68], [1.99, 4.02, 26.76], [0.0, 2.0, 26.76]], "largest_force_eV_per_A": 0.017}, "run_times": ["structure search with the learned potential PET-MAD and D3 (50 atoms): 110 s on 16 vCPUs (AMD EPYC).", "r²SCAN+rVV10 potentials and edges of a bulk crystal in our DFT code, 2 runs (5 atoms): 4 to 7 s each on 16 vCPUs (AMD EPYC, Intel Xeon).", "HSE06 band edges of a bulk crystal in our DFT code, 2 runs (5 atoms): 8 to 14 s each on 16 vCPUs (Intel Xeon).", "r²SCAN+rVV10 relaxation of a slab in our DFT code, 7 runs (25 to 50 atoms): 13 to 151 s each on 16 vCPUs (AMD EPYC, Intel Xeon).", "r²SCAN+rVV10 single point of a slab in our DFT code, 7 runs (25 to 50 atoms): 8 to 72 s each on 16 vCPUs (AMD EPYC, Intel Xeon)."]}